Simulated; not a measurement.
{"formula": "ScNb4Mn5", "space_group": "P4/mmm", "property": "Bader charges", "method": {"name": "r²SCAN, with Bader's analysis of the density", "program": "our DFT code", "known_error": "In our tests on over 100 crystals, our DFT code's and VASP's mean charges of an element differed by 0.01 e in the median, and by about 0.3 e at most, in perchlorates, where our DFT code's match a calculation with all the electrons."}, "notes": ["Sites are numbered by element in the order of the structure's list, and are given only where an element's atoms differ by 0.05 e or more.", "A Bader charge is not an oxidation state: in a salt it's usually smaller, and in an alloy it also counts how the atoms share the space.", "Our own script averages the atoms' charges, and gives any maximum of the density on a bond between two like atoms of a non-metal or metalloid to those atoms.", "Electrons between the atoms, as in an electride, count as an atom's unless the density has a maximum there.", "The remaining notes are on the crystal's structure and ground state.", "r²SCAN can give a metal moments that are too large, or that the real one lacks, and can choose the wrong order.", "r²SCAN's large moments on Mn made several metals' volumes over 5% too large in our tests."], "structure": {"cell": {"a": 3.065, "c": 16.449}, "sites": [["Sc", "1a", 0, 0, 0], ["Nb", "2g", 0, 0, 0.2227], ["Nb", "2g", 0, 0, 0.4078], ["Mn", "1d", 0.5, 0.5, 0.5], ["Mn", "2h", 0.5, 0.5, 0.1218], ["Mn", "2h", 0.5, 0.5, 0.3141]], "relaxed_in": "r²SCAN", "starting_structure": "a guess, made by putting other elements into a known structure and scaling its cell"}, "values": {"mean_charges_e": {"Sc": 1.23, "Nb": 0.62, "Mn": -0.74}, "charges_of_unlike_sites_e": {"Nb1": 0.52, "Nb2": 0.73}, "mean_basin_volumes_Å3": {"Sc": 12.8, "Nb": 15.0, "Mn": 16.3}}, "ground_state": {"method": "r²SCAN", "program": "our DFT code", "energy_above_hull_meV_per_atom": 104, "magnetic_order": "ferromagnetic"}, "run_times": {"this_property": ["Our DFT code, r²SCAN single point with Bader charges (10 atoms, 576 k-points, spin-polarised): 2.0 min on 4 vCPUs (AMD EPYC)."]}}